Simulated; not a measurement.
{"what": "the Hf 4f XPS line, atom by atom", "series": ["the Hf 4f line in this stack, by the atom's bonds and depth, with typical atoms of the commonest and the most unlike bondings"], "stack": "amorphous HfO₂ on amorphous InGaZn₄O₇", "model": "The clean cell has 263 atoms and is 11.0 × 11.0 Å in the plane. It repeats 14 Å of amorphous InGaZn₄O₇ and 12 Å of amorphous HfO₂, with no vacuum. The periodic stack has 14 Å of amorphous InGaZn₄O₇ and 12 Å of amorphous HfO₂, with two abrupt interfaces and no hydrogen. Both glasses were melted and quenched together, with walls to keep their cations from mixing, on the learned potential NEP89, and then annealed on the learned potential PET-MAD, while a restraint kept the layers from polarising along the normal. This one was chosen from 10 that r²SCAN relaxed, by their energies, gaps, built-in fields and odd coordinations. r²SCAN aged it by keeping whichever of 560 local disturbances lowered it, and relaxed its atoms and its period at a fixed area. It is one model of many possible local structures.", "method": "XPS binding energies by ΔSCF in VASP 6.6.1, with plane waves to 420 eV and PAW potentials, in the screened hybrid HSE06, the meta-GGA r²SCAN and the GGA PBEsol, each self-consistent. A binding energy is the total energy with one core electron taken from one atom, less the ground state's, with the atoms held. The valence electrons relax about the hole. The hole is spherical and has no spin, and the other core electrons are frozen, so there are no multiplets, spin–orbit splittings, satellites or widths. The structures were relaxed beforehand in our DFT code's HSE06. The runs have the one k-point (¼, ¼, ¼). The electron leaves the cell, and the hole's periodic images are removed by this study's own solution of Komsa and Pasquarello's model, with the layers' calculated optical permittivities. That leaves a lone hole at its nearest interface, with the thick layer on each side going on for ever, and with any layer of under 8.5 Å between them as it is. No layer has free carriers. The PAW files are Ga_d, Hf_sv_GW, In_d, O and Zn. VASP's warning from BRMIX comes once, as a charged cell's run starts from neutral atoms' densities, and is harmless there. Where mixing didn't settle, a run went on by direct minimisation, and any error from FEXCP is that first try's.", "known_errors": "Against measurements, this study's HSE06 values (r²SCAN's at metals) were off on average by 0.32 eV (28.4%) in 55 shifts of atoms at interfaces or defects (with the right sign in 50 of the 51 of 0.3 eV or more), 0.33 eV (12.1%) in 16 shifts between layers (with the right sign in 16 of the 16 of 0.3 eV or more) and 0.42 eV (42% of a typical shift of 1 eV) in 38 lines counted from another element's or from a metal's Fermi level. Our marks are 25% with nine right signs in ten for each of the first two groups, and 0.5 eV for the third. By those, the first misses. Without GeO₂'s values, whose miss led us to change Ge's PAW file, the first group was 0.29 eV (26.6%) off, and the first misses. 49 more measured values have no calculated one. A measured peak's assignment to a bonding is itself often inferred, and some were measured on another shell, as Ga's and Ge's 3d. As a test of the frozen core, HSE06's shifts between gas molecules were set against all-electron ΔSCF in PySCF: Hf 4f was, on average over 3 shifts, 0.29 eV (21%) too large. In r²SCAN, a cell of twice the area moved six shifts in three clean stacks by up to 0.04 eV (4% of a shift of 1 eV), and a 4 × 4 mesh of k-points by up to 0.01. A shift between two layers includes this model's interface dipole. Its error can only be judged from the band offsets, which have the functional's own error too.", "conventions": "A shift is positive where the binding energy is higher, and counts from a layer's mean line in the clean stack: Hf 4f from that of the amorphous HfO₂. A mean line is that of the layer's regular inner atoms, with their mean initial state and the mean screening of up to three of them. A shift's initial-state part is that of the core's Kohn–Sham level in the ground state, and its final-state part is the rest, which comes from how the hole is screened. Where both layers have an element, each atom's shift counts from the layer in which it lies. No shift between the two layers is given, since this model's interface dipole is probably far from a real stack's. Each binding energy is calculated as a difference from the same line in a gas. A shift uses no measured value. The valence edge of amorphous InGaZn₄O₇ is its bulk's, at the layer's middle in the clean stack, in each functional's own bands, and a crystal's includes spin–orbit coupling. Its distance from this cell's last filled level is our DFT code's, with r²SCAN's for PBEsol. A measurement from the Fermi level is higher by that level's height over the edge. An IAO charge is an atom's charge in our DFT code's intrinsic atomic orbitals, in HSE06, without the hole. Atoms keep their numbers in the clean stack. A depth counts from the plane that divides two layers, which an interface's own atoms can lie on either side of. Interface 1 is amorphous InGaZn₄O₇ under amorphous HfO₂. Interface 2 is amorphous InGaZn₄O₇ over amorphous HfO₂.", "mean_lines": [{"line": "Hf 4f", "layer": "amorphous HfO₂", "inner_atoms": 21, "of_which_a_hole_counts_in_the_mean": 3, "shift_eV": "the zero", "standard_deviation_of_their_initial_state_shifts_in_PBEsol_eV": 0.26, "slope_of_the_layer's_initial_state_shifts_along_z_in_PBEsol_eV_per_nm": 0.15, "part of the line that is screening by the other layers, in the continuum model, eV": 0.01}], "atoms_with_a_hole": [{"atom": "Hf175", "place": "0.6 Å into the amorphous HfO₂ from interface 1", "bonds_angstrom": {"O210": 1.939, "O243": 1.977, "O236": 2.015, "O195": 2.046, "O220": 2.187}, "iao_charge": 1.47, "Hf 4f shift, eV": {"HSE06": -0.28, "r²SCAN": -0.3, "PBEsol": -0.28}, "parts_of_PBEsol's_shift_eV": {"initial_state": -0.33, "final_state": 0.05}}, {"atom": "Hf163", "place": "5.7 Å into the amorphous HfO₂ from interface 1", "bonds_angstrom": {"O113": 1.999, "O239": 2.023, "O205": 2.091, "O196": 2.139, "O228": 2.147, "O75": 2.166}, "iao_charge": 1.55, "Hf 4f shift, eV": {"HSE06": 0.01, "r²SCAN": 0.0, "PBEsol": 0.0}, "parts_of_PBEsol's_shift_eV": {"initial_state": -0.02, "final_state": 0.02}}, {"atom": "Hf149", "place": "5.9 Å into the amorphous HfO₂ from interface 1", "bonds_angstrom": {"O187": 1.951, "O219": 2.009, "O96": 2.093, "O114": 2.112, "O135": 2.189, "O262": 2.432}, "iao_charge": 1.6, "Hf 4f shift, eV": {"HSE06": 0.29, "r²SCAN": 0.27, "PBEsol": 0.28}, "parts_of_PBEsol's_shift_eV": {"initial_state": 0.27, "final_state": 0.01}}, {"atom": "Hf157", "place": "5.9 Å into the amorphous HfO₂ from interface 1", "bonds_angstrom": {"O184": 2.046, "O113": 2.092, "O232": 2.118, "O218": 2.157, "O250": 2.174, "O115": 2.192, "O228": 2.437, "O70": 2.492}, "iao_charge": 1.53, "Hf 4f shift, eV": {"HSE06": -0.32, "r²SCAN": -0.29, "PBEsol": -0.27}, "parts_of_PBEsol's_shift_eV": {"initial_state": -0.25, "final_state": -0.02}}, {"atom": "Hf156", "place": "6.0 Å into the amorphous HfO₂ from interface 2", "bonds_angstrom": {"O125": 1.962, "O112": 2.061, "O258": 2.067, "O205": 2.075, "O232": 2.076, "O228": 2.159}, "iao_charge": 1.5, "Hf 4f shift, eV": {"HSE06": -0.67, "r²SCAN": -0.64, "PBEsol": -0.59}, "parts_of_PBEsol's_shift_eV": {"initial_state": -0.68, "final_state": 0.09}}, {"atom": "Hf146", "place": "3.7 Å into the amorphous HfO₂ from interface 2", "bonds_angstrom": {"O211": 2.028, "O108": 2.102, "O72": 2.104, "O133": 2.123, "O135": 2.214, "O212": 2.296, "O224": 2.492, "O237": 2.753}, "iao_charge": 1.58, "Hf 4f shift, eV": {"HSE06": 0.36, "r²SCAN": 0.34, "PBEsol": 0.31}, "parts_of_PBEsol's_shift_eV": {"initial_state": 0.35, "final_state": -0.04}}, {"atom": "Hf152", "place": "3.1 Å into the amorphous HfO₂ from interface 2", "bonds_angstrom": {"O253": 2.043, "O237": 2.067, "O119": 2.077, "O247": 2.114, "O186": 2.115, "O212": 2.124, "O88": 2.633}, "iao_charge": 1.43, "Hf 4f shift, eV": {"HSE06": -0.13, "r²SCAN": -0.13, "PBEsol": -0.15}, "parts_of_PBEsol's_shift_eV": {"initial_state": -0.13, "final_state": -0.02}}, {"atom": "Hf173", "place": "1.7 Å into the amorphous HfO₂ from interface 2", "bonds_angstrom": {"O231": 1.982, "O202": 2.085, "O248": 2.088, "O209": 2.103, "O229": 2.198, "O207": 2.202}, "iao_charge": 1.54, "Hf 4f shift, eV": {"HSE06": -0.08, "r²SCAN": -0.1, "PBEsol": -0.09}, "parts_of_PBEsol's_shift_eV": {"initial_state": -0.1, "final_state": 0.01}}, {"atom": "Hf148", "place": "0.5 Å into the amorphous HfO₂ from interface 2", "bonds_angstrom": {"O188": 2.053, "O214": 2.086, "O209": 2.096, "O263": 2.116, "O226": 2.21, "O197": 2.232, "O207": 2.305}, "iao_charge": 1.52, "Hf 4f shift, eV": {"HSE06": -0.27, "r²SCAN": -0.26, "PBEsol": -0.25}, "parts_of_PBEsol's_shift_eV": {"initial_state": -0.23, "final_state": -0.02}}], "agreement_of_the_functionals_on_those_shifts": {"margin": 0.1, "all methods": {"on_each_atom's_sign": {"agree": 7, "disagree": 0, "too_close_to_tell": 2}, "on_each_pair's_order": {"agree": 29, "disagree": 0, "too_close_to_tell": 7}}, "r²SCAN against HSE06": {"on_each_atom's_sign": {"agree": 7, "disagree": 0, "too_close_to_tell": 2}, "on_each_pair's_order": {"agree": 30, "disagree": 0, "too_close_to_tell": 6}, "mean_difference": -0.00222, "mean_absolute_difference_as_percent_of_the_mean_size": 6.6, "mean_absolute_difference_in_changes_between_atoms_as_percent_of_their_mean_size": 6.4}, "PBEsol against HSE06": {"on_each_atom's_sign": {"agree": 7, "disagree": 0, "too_close_to_tell": 2}, "on_each_pair's_order": {"agree": 29, "disagree": 0, "too_close_to_tell": 7}, "mean_difference": 0.00556, "mean_absolute_difference_as_percent_of_the_mean_size": 10.4, "mean_absolute_difference_in_changes_between_atoms_as_percent_of_their_mean_size": 11.9}}, "PBEsol's initial-state shifts of all the Hf atoms, with no hole": [{"layer": "amorphous HfO₂", "bonded_to": "five O", "atoms": 1, "mean_eV": -0.33}, {"layer": "amorphous HfO₂", "bonded_to": "six O", "atoms": 19, "mean_eV": -0.12, "range_eV": [-0.68, 0.27]}, {"layer": "amorphous HfO₂", "bonded_to": "seven O", "atoms": 16, "mean_eV": 0.03, "range_eV": [-0.28, 0.61]}, {"layer": "amorphous HfO₂", "bonded_to": "eight O", "atoms": 4, "mean_eV": 0.01, "range_eV": [-0.25, 0.35]}], "median minutes for one hole on 32 CPUs, with each functional starting from the last one's orbitals": {"PBEsol": 10.2, "r²SCAN": 9.9, "HSE06": 96.6}, "run_times": ["single points of the ground state in VASP, in PBEsol, then r²SCAN, then HSE06 (263 atoms): 6,777 s on 32 vCPUs (AMD EPYC).", "single points with a core hole in VASP, in PBEsol, then r²SCAN, then HSE06, 9 runs (263 atoms): 4,964 to 8,255 s each on 32 vCPUs (AMD EPYC, Intel Xeon)."]}